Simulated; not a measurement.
{"reaction": "PtCl2(CO)2 + PH3 → PtH(PH2)Cl2(CO)2", "what": "Oxidative addition in the gas: the metal inserts into the P–H bond of PH3.", "about": "One reaction of two uncharged molecules in the gas. The first is a precursor for atomic layer or chemical vapour deposition, a fragment of one or the product of its earlier exchanges, and the other a co-reactant, etchant, by-product or radical that it may meet. Such reactions run where doses overlap, and are only analogues of those on a surface. The reaction was listed by rule, so the same pair may react faster in another way, and its molecules may never have been made. Each is taken as a monomer, though some, such as BH3 and many of Al's, dimerise. Formulas show which atoms are joined, and no multiple bonds.", "method": {"program": "PySCF 2.15.1, in Gaussian basis sets with density fitting. Elements beyond Kr have scalar-relativistic core potentials, and lighter ones no relativity.", "search": "The learned potential OrbMol-v2 searched each molecule's shapes, conformers and spins. It sought the path from random guesses with the bonds half made, and by drawing the free molecules together, and followed each saddle down on both sides. Isomers of one complex are taken to interconvert freely.", "structures": "The lowest few forms of each molecule and the lowest path's saddles were relaxed in ωB97X-D3(BJ), in def2-TZVP with def2-SVP on C and H. So were that path's intermediates, and the reactants' complex and the deepest one where the potential binds them by over 34 kJ/mol, in one whole spin. That functional also gave the harmonic vibrations (by finite differences), the dipoles, the Mayer bond orders and the Hirshfeld charges, whose free atoms are spherical, spin-restricted Hartree–Fock ones.", "energies": "Single points on those structures in def2-TZVPD, with no counterpoise correction. ωB97M-V is the main method, and each molecule has the spin that is lowest in it. Open shells are unrestricted, and so is a singlet saddle, pair's complex or molecule with a partly filled d shell, where ωB97X-D3(BJ) finds that lower. Those states were tested for stability only in that functional, from which the others start. The d⁰ molecules of Cr, Ru and Os were tested too, unless a doubt says otherwise, but are taken as open shells only where all four functionals prefer that by 8 kJ/mol or more, since exact exchange favours it. Other singlet molecules are restricted and untested. r²SCAN has no exact exchange, and usually puts barriers too low. Spin–orbit coupling is left out, but for the levels of free O, OH and halogen atoms, which are from separate first-order PBE0 runs in our DFT code.", "CCSD(T)": "On restricted Hartree–Fock orbitals with a frozen core, in def2-TZVPP, plus MP2's change on going to def2-QZVPP. It isn't extrapolated to a complete basis. Transition metals' outer s and p shells, and the d shells of Ga to Br and In to I, are correlated in these valence bases with no counterpoise correction, which overbinds their saddles and complexes (by up to 26 kJ/mol, or 39%, in a few tests in MP2).", "thermal_terms": "Ideal gases at 1 bar, of rigid rotors with unscaled harmonic vibrations, each in one conformer. The entropy of modes under about 100 cm⁻¹ is damped by Grimme's formula. All the methods share these terms.", "rates": "Transition-state theory from the free reactants over each saddle, with Eckart's tunnelling. That is in series with their meeting, as hard spheres 5 Å across, and with the products' parting, by detailed balance with such a meeting (or for a single product, with its falling apart at kT/h). They're forward rates, in the limit of high pressure, with any complex in a steady state. An error of 10 kJ/mol changes one eightfold at 300 °C. The shared entropies' error can be tenfold too, and isn't in the spread."}, "known_errors": ["Against measurements on small molecules, ωB97M-V missed three of our five marks. Its reaction enthalpies are off by 7 kJ/mol on average (8%) in 27 cases with no transition metal, which passed, and by 20 (24%) in 14 with one, which missed. Its 16 rates of abstraction are off threefold on average, which passed. Its 12 other rates are off twentyfold, and their changes between like cases by 106%, which missed. The worst are its only two of transition metals: Ti(NMe2)4 with NH3 is ten million times too slow, for no known reason, and Fe(CO)4 with H2, which changes spin, 20,000 times too fast. Its 20 activation energies are off by 7 kJ/mol (42%), which missed. In that order CCSD(T), which lacks that Ti case, is off by 6%, 16%, elevenfold, eightfold and 21%. Four more cases have no calculated rate. Nearly all the rates are of silanes and germanes, and none is of Mo, W, Ru, Rh or Ir, nor of an exchange between centres, a silylation, an addition to an oxo or a transfer of O.", "In 47 random cases with a rate, most of them small, a separate search from other random starts gave one over ten times higher in 1 (2%), by 300,000 times, and over ten times lower in 2.", "DFT refines only the potential's lowest saddle for a stage, unless that fails. "], "molecules": {"PtCl2(CO)2": {"spin": "singlet", "charges_e": ["Pt +0.33"], "dipole_D": 5.68, "symmetry_number": 2}, "PH3": {"spin": "singlet", "reacting_bonds": ["P–H 1.42 Å, order 0.98"], "charges_e": ["P +0.02"], "dipole_D": 0.72, "symmetry_number": 3}, "PtH(PH2)Cl2(CO)2": {"spin": "singlet", "reacting_bonds": ["Pt–P 2.35 Å, order 0.91", "Pt–H 1.54 Å, order 0.83"], "charges_e": ["Pt +0.36"], "dipole_D": 2.15, "symmetry_number": 1}}, "the_parted_bond_in_the_product": "P–H 2.60 Å, order 0.07", "reaction_enthalpy_at_298_K_kJ_mol": {"ωB97M-V": 66.7, "PW6B95-D3(BJ)": 82.4, "PBE0-D3(BJ)": 79.4, "r²SCAN-D4": 84.4, "CCSD(T)": 66.0, "range": "18.4 kJ/mol, 24% of their mean size", "signs": "agree"}, "of_which_zero_point_kJ_mol": 5.5, "reaction_entropy_at_298_K_J_mol_K": -135.7, "ωB97M-V_reaction_free_energy_at_1_bar_kJ_mol": {"100 °C": 118.0, "200 °C": 132.2, "300 °C": 146.3, "400 °C": 160.3}, "paths": [{"whole_spin": "singlet", "tries": 192, "path": "The lowest found. A lower one may exist.", "stages": [{"saddle_between": "the reactants' complex and the product, by descents in DFT", "imaginary_mode_cm-1": "257i", "enthalpy_over_the_free_reactants_at_298_K_kJ_mol": {"ωB97M-V": 135.3, "PW6B95-D3(BJ)": 139.6, "PBE0-D3(BJ)": 129.2, "r²SCAN-D4": 128.5, "CCSD(T)": 136.4, "range": "11.1 kJ/mol, 8% of their mean size", "signs": "agree"}, "of_which_zero_point_kJ_mol": -0.1, "entropy_at_298_K_J_mol_K": -140.3, "parting": ["P–H 1.63 Å, order 0.62"], "forming": ["Pt–P 2.52 Å, order 0.43", "Pt–H 1.74 Å, order 0.34"], "charge_on_the_first_reactants_atoms_e": -0.06, "structure_Å": "Pt 0.00 0.00 0.00; C -1.74 -0.20 -0.95; O -2.76 -0.31 -1.41; C 1.05 0.59 -1.48; O 1.69 0.96 -2.33; Cl 0.51 2.29 0.69; Cl -1.18 -0.48 1.92; P 1.93 -1.03 1.24; H 0.79 -1.54 0.19; H 1.44 -2.19 1.90; H 2.76 -1.74 0.34"}]}], "rates": {"°C": [100, 200, 300, 400], "log10_rate_constant_cm3_per_molecule_and_s": {"ωB97M-V": [-32.7, -28.6, -25.9, -24.0], "PW6B95-D3(BJ)": [-33.3, -29.1, -26.3, -24.3], "PBE0-D3(BJ)": [-31.9, -27.9, -25.3, -23.5], "r²SCAN-D4": [-31.8, -27.9, -25.3, -23.4], "CCSD(T)": [-32.9, -28.7, -26.0, -24.0], "range": [1.5, 1.2, 1.0, 0.9]}, "ωB97M-V_log10_chance_per_collision": [-23.3, -19.3, -16.6, -14.7], "ωB97M-V_limited_at_300_°C_by": "a saddle", "ωB97M-V_tunnelling_factor_at_the_highest_saddle": [1.0, 1.0, 1.0, 1.0]}, "doubts": ["A single product has to lose its energy in collisions, so at a reactor's low pressure the rate can be far lower, or the product may fall apart in another way."], "run_times": ["search over shapes, conformers and spins, with the learned potential OrbMol-v2, 3 runs (4 to 11 atoms): 14 to 56 s each on 4 vCPUs (AMD EPYC, Intel Xeon).", "ωB97X-D3(BJ) relaxations and vibrations, and single points in four functionals, in PySCF (7 atoms): 2,332 s on 16 vCPUs (AMD EPYC).", "ωB97X-D3(BJ) relaxations and vibrations, and single points in four functionals, in PySCF (4 atoms): 21 s on 4 vCPUs (AMD EPYC).", "ωB97X-D3(BJ) relaxations and vibrations, and single points in four functionals, in PySCF (11 atoms): 2,107 s on 8 vCPUs (AMD EPYC).", "search for a reaction's path, with the learned potential OrbMol-v2, 2 runs (11 atoms): 128 to 297 s each on 16 vCPUs (Intel Xeon).", "ωB97X-D3(BJ) saddle search and vibrations, and single points in four functionals, in PySCF (11 atoms): 1,921 s on 8 vCPUs (AMD EPYC).", "CCSD(T) in a triple-zeta basis, and MP2 in that and a quadruple-zeta one, in PySCF, 3 runs (7 to 11 atoms): 822 to 3,489 s each on 16 vCPUs (AMD EPYC).", "CCSD(T) in a triple-zeta basis, and MP2 in that and a quadruple-zeta one, in PySCF (4 atoms): 7 s on 4 vCPUs (AMD EPYC)."]}